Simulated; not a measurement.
{"title": "Ordered monolayers of R–NH₂ (R = 1H,1H,2H,2H-perfluorodecyl) on bare Cu(111)", "method": "Plane-wave PAW DFT in VASP 6.6.1, at 0 K with no vibrations. rev-vdW-DF2 relaxed the structures, and r²SCAN+rVV10, optB88-vdW and BEEF-vdW are single points on those. The three vdW-DFs use VASP's recommended PAW datasets at 500 eV, and r²SCAN+rVV10 harder ones at 600 eV. The single points have real-space projectors, a dipole correction and on a metal a finer mesh of k-points than the relaxations. Smearing is Gaussian, of 0.15 eV on a metal and otherwise 0.03, and energies are extrapolated to none. At each density, rigid molecules with extended chains were packed from random starts, the learned potential PET-MAD-S with D3 relaxed and varied the best of those, and DFT relaxed the lowest few. The free molecule is the lowest of up to four conformers, with its chain extended.", "known_errors": "This kind of calculation missed our marks against measured monolayers, each of which was compared at its measured density, or else at the one with the lowest energy per molecule. For 33 layers the change of work function was off by 0.5 to 0.6 eV (69 to 87%, by the functional), mostly too negative, which is about as poor as guessing one value. Only 8 of those were measured from a clean face, and there rev-vdW-DF2 was off by 0.4 eV (56%). The tilts of 22 were off by 23° (109%), mostly too large. The thicknesses of 13 were off by 18%, and the densities of 18 by 19%, both mostly too small. The energies are unchecked. A second, harder search of 55 random layers found a packing over 0.1 eV lower for 3 of them, by up to 0.3 eV (16%). It moved their changes of work function, which depend strongly on the packing, by about 0.14 eV (12%) on average, and by up to 1.6 eV. Finer k-points moved 16 layers' energies by at most 0.02 eV (0.3% on average). The layer is a perfect crystal with at most three molecules in its cell, on a flat face. So small a cell can space the heads unevenly, which overstates a layer's crowding. A real layer has disordered chains, domains and pinholes, and may rebuild the face, as thiolates do on Cu, Ag and Au by binding adatoms. The search started from the stated form of the head, with acidic protons free to move, so another form may be lower. No barrier to forming the layer, or to its falling apart, was calculated. The energies leave out the entropy that a gas loses on binding, and any solvent, so they don't by themselves say which density forms. ", "face": {"name": "bare Cu(111)", "made": "The slab was cut from the bulk crystal, with 4 atomic layers. The lowest 2 are held at the bulk's places. It keeps the lattice constants of r²SCAN+rVV10, and was relaxed again in each layer's own cell."}, "molecule": {"formula": "C₁₀H₆F₁₇N", "smiles": "NCCC(F)(F)C(F)(F)C(F)(F)C(F)(F)C(F)(F)C(F)(F)C(F)(F)C(F)(F)F", "R": "1H,1H,2H,2H-perfluorodecyl"}, "equation": "R–NH₂ → RNH₂*", "notation": "* marks what is on the face, and a negative energy is downhill from the clean face and the gas. A tilt is from the face's normal, and the thickness runs from the clean face's highest atom to each molecule's highest, both other than H, and is averaged over the cell's molecules. The change of work function is that of the vacuum level over the face, against that under the slab.", "layers": [{"molecules_per_nm²": 3.64, "area_per_molecule_Å²": 27.4, "molecules_in_the_cell": 2, "k_points": "4×8", "energy_of_the_equation_per_molecule_eV": {"rev-vdW-DF2": -1.27, "r²SCAN+rVV10": -1.62, "optB88-vdW": -1.77, "BEEF-vdW": -1.17}, "energy_per_area_in_rev-vdW-DF2_eV_per_nm²": -4.6, "change_of_work_function_eV": {"rev-vdW-DF2": -1.36, "r²SCAN+rVV10": -1.44, "optB88-vdW": -1.34, "BEEF-vdW": -1.25}, "work_function_of_the_clean_slab_eV": {"rev-vdW-DF2": 5.05, "r²SCAN+rVV10": 4.93, "optB88-vdW": 5.06, "BEEF-vdW": 4.97}, "tilt_of_each_tail_degrees": [27, 26], "thickness_Å": 14.4, "gauche_bonds_within_the_cell's_tails": 0, "each_molecule's_bonds_to_the_face_Å": ["N–Cu 2.20", "N–Cu 2.16"], "packings_relaxed_with_the_potential": 80, "DFT's_other_packings_above_it_eV_per_molecule": [0.0, 0.0]}, {"molecules_per_nm²": 3.04, "area_per_molecule_Å²": 32.9, "molecules_in_the_cell": 1, "k_points": "6×8", "energy_of_the_equation_per_molecule_eV": {"rev-vdW-DF2": -1.37, "r²SCAN+rVV10": -1.74, "optB88-vdW": -1.9, "BEEF-vdW": -1.23}, "energy_per_area_in_rev-vdW-DF2_eV_per_nm²": -4.2, "change_of_work_function_eV": {"rev-vdW-DF2": -1.2, "r²SCAN+rVV10": -1.25, "optB88-vdW": -1.17, "BEEF-vdW": -1.12}, "work_function_of_the_clean_slab_eV": {"rev-vdW-DF2": 5.06, "r²SCAN+rVV10": 4.94, "optB88-vdW": 5.06, "BEEF-vdW": 4.98}, "tilt_of_each_tail_degrees": [45], "thickness_Å": 12.1, "gauche_bonds_within_the_cell's_tails": 0, "each_molecule's_bonds_to_the_face_Å": ["N–Cu 2.15"], "packings_relaxed_with_the_potential": 80, "DFT's_other_packings_above_it_eV_per_molecule": [0.03, 0.07]}, {"molecules_per_nm²": 2.6, "area_per_molecule_Å²": 38.4, "molecules_in_the_cell": 1, "k_points": "7×7", "energy_of_the_equation_per_molecule_eV": {"rev-vdW-DF2": -1.34, "r²SCAN+rVV10": -1.6, "optB88-vdW": -1.78, "BEEF-vdW": -1.22}, "energy_per_area_in_rev-vdW-DF2_eV_per_nm²": -3.5, "change_of_work_function_eV": {"rev-vdW-DF2": -1.02, "r²SCAN+rVV10": -1.06, "optB88-vdW": -1.02, "BEEF-vdW": -0.93}, "work_function_of_the_clean_slab_eV": {"rev-vdW-DF2": 5.08, "r²SCAN+rVV10": 4.97, "optB88-vdW": 5.09, "BEEF-vdW": 4.99}, "tilt_of_each_tail_degrees": [49], "thickness_Å": 11.6, "gauche_bonds_within_the_cell's_tails": 0, "each_molecule's_bonds_to_the_face_Å": ["N–Cu 2.14"], "packings_relaxed_with_the_potential": 61, "DFT's_other_packings_above_it_eV_per_molecule": [0.0, 0.12]}], "between_the_densities": {"molecules_per_nm²_with_the_lowest_energy_per_molecule": {"rev-vdW-DF2": 3.04, "r²SCAN+rVV10": 3.04, "optB88-vdW": 3.04, "BEEF-vdW": 3.04}, "one_density_is_within_0.05_eV_of_the_lowest_in_every_method": true, "energy_of_each_added_molecule_eV": {"from 2.60 to 3.04 per nm²": {"rev-vdW-DF2": -1.6, "r²SCAN+rVV10": -2.6, "optB88-vdW": -2.6, "BEEF-vdW": -1.3}, "from 3.04 to 3.64 per nm²": {"rev-vdW-DF2": -0.7, "r²SCAN+rVV10": -1.0, "optB88-vdW": -1.1, "BEEF-vdW": -0.8}}, "note": "An added molecule's energy is a small difference between two layers, which magnifies their errors several times."}, "structure_of_one_layer": {"molecules_per_nm²": 3.04, "cell_Å": [[5.035, 4.36, 0.0], [-2.518, 4.36, 0.0], [0.0, 0.0, 42.0]], "atoms_Å": ["Cu 0.00 1.45 1.00 held", "Cu -1.26 5.09 3.06 held", "Cu 0.00 4.36 5.12", "Cu 1.26 3.62 7.19", "Cu 1.26 3.63 1.00 held", "Cu 2.52 2.91 3.06 held", "Cu 1.27 6.53 5.15", "Cu 2.52 5.81 7.39", "Cu 2.52 5.81 1.00 held", "Cu 3.78 5.09 3.06 held", "Cu 5.04 4.36 5.11", "Cu -1.23 3.66 7.20", "Cu -1.26 3.63 1.00 held", "Cu 0.00 2.91 3.06 held", "Cu 1.27 2.18 5.11", "Cu 0.00 5.81 7.22", "Cu 0.00 5.81 1.00 held", "Cu 1.26 5.09 3.06 held", "Cu 2.52 4.38 5.15", "Cu 3.80 3.63 7.16", "Cu 3.78 3.63 1.00 held", "Cu 2.52 7.27 3.06 held", "Cu 3.77 6.53 5.16", "Cu 0.04 1.45 7.18", "N 2.83 5.91 9.51", "C 2.52 4.74 10.37", "C 1.09 4.84 10.91", "C 0.78 3.65 11.79", "F 1.82 3.42 12.67", "F 0.65 2.49 11.03", "C -0.53 3.81 12.64", "F -0.45 5.02 13.28", "F -1.58 3.86 11.76", "C -0.80 2.70 13.71", "F -0.87 1.50 13.07", "F 0.24 2.69 14.59", "C -2.13 2.89 14.54", "F -2.09 4.11 15.14", "F -3.18 2.85 13.66", "C -2.37 1.79 15.65", "F -1.30 1.79 16.49", "F -2.46 0.58 15.02", "C -3.67 2.00 16.51", "F -4.75 2.04 15.67", "F -3.56 3.20 17.16", "C -3.92 0.89 17.58", "F -4.03 -0.32 16.96", "F -2.87 0.86 18.45", "C -5.22 1.07 18.43", "F -6.32 1.06 17.65", "F -5.30 0.02 19.29", "F -5.19 2.21 19.15", "H 3.84 6.08 9.52", "H 2.40 6.76 9.88", "H 3.23 4.67 11.20", "H 2.62 3.83 9.74", "H 0.97 5.75 11.51", "H 0.36 4.86 10.08"]}, "run_times": ["rev-vdW-DF2 relaxation of a molecule in VASP, with the learned potential PET-MAD-S choosing the steps, 2 runs (34 atoms): 573 to 950 s each on 32 vCPUs (AMD EPYC, Intel Xeon).", "single points of a molecule in VASP, in rev-vdW-DF2, optB88-vdW, BEEF-vdW (34 atoms): 1,063 s on 32 vCPUs (AMD EPYC).", "single points of a molecule in VASP, in r²SCAN+rVV10 (34 atoms): 461 s on 32 vCPUs (AMD EPYC).", "search over packings with the learned potential PET-MAD-S and D3 (108 atoms): 707 s on 32 vCPUs (AMD EPYC).", "rev-vdW-DF2 relaxation in VASP, with the learned potential PET-MAD-S choosing the steps, 9 runs (58 to 108 atoms): 2,284 to 10,465 s each on 32 vCPUs (AMD EPYC, Intel Xeon).", "rev-vdW-DF2 relaxation in VASP, with the learned potential PET-MAD-S choosing the steps, 6 runs (24 to 40 atoms): 709 to 2,862 s each on 16 vCPUs (AMD EPYC).", "single points in VASP, in rev-vdW-DF2, optB88-vdW, BEEF-vdW, 3 runs (58 to 108 atoms): 2,099 to 6,663 s each on 32 vCPUs (AMD EPYC, Intel Xeon).", "single points in VASP, in r²SCAN+rVV10, 6 runs (24 to 108 atoms): 1,350 to 6,370 s each on 32 vCPUs (AMD EPYC, Intel Xeon).", "single points in VASP, in rev-vdW-DF2, with spin, 3 runs (58 to 108 atoms): 795 to 2,505 s each on 32 vCPUs (AMD EPYC).", "single points in VASP, in rev-vdW-DF2, optB88-vdW, BEEF-vdW, 3 runs (24 to 40 atoms): 1,524 to 4,590 s each on 16 vCPUs (AMD EPYC).", "search over packings with the learned potential PET-MAD-S and D3, 2 runs (58 to 62 atoms): 421 to 534 s each on 16 vCPUs (AMD EPYC)."]}